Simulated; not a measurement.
{"series": "Wet etching by OH⁻, with 3 further water molecules: SiF₃ bound to a glass's dopant through O", "what_changes": "the group that leaves", "about": "These values are gathered from the members' own records, and the series may have further members that aren't given here. A pair of members is compared in the methods that have both. The methods disagree on it if two put it in opposite orders, each by more than any stated margin, and it's otherwise too close to tell if one is within that margin. Signs are counted likewise. A percentage is null where the mean size is within the margin. Agreement between methods doesn't show that they're right.", "quantities": [{"quantity": "the free-energy barrier at 25 °C, in kJ/mol, as the largest rise from the separate reactants, their complex or an intermediate", "methods_and_checks": ["Each cluster is a free molecule, whose name gives the bond that breaks after a dash, or as atoms 1 and 2 of its SMILES, and one step's rate isn't a film's etch rate. The functionals' values are def2-TZVPD single points by PySCF 2.15.1, in SMD water unless another continuum is named, on B3LYP-D4's structures, which a learned potential proposed, and with B3LYP-D4's vibrations. Any CCSD(T) is Psi4 1.11's DLPNO, with MP2's correction to the basis limit and ωB97M-V's solvation. The separate reactants are the cluster alone, and the etchant with its waters, each at 1 mol/L but for water, which is pure. Every method's barrier is along the path whose top is the lowest found by ωB97M-V, though it may start from a minimum beside that path, and every method's highest free energy is on that same path, which needn't be the lowest by the other methods. These calculations missed their check against measurements. ωB97M-V's barriers are 13 kJ/mol (17%) off on average for molecules in water, and order 49 of 53 clearly different pairs rightly, but its differences are about as far off as the measured ones are large. Against films' etch rates it's 27 kJ/mol (30%) off for Si, Ge and their compounds, and 44 (54%) too low for metals' oxides. It orders only 24 of 35 clear pairs of films rightly, and wrongly makes nitride faster than silica in dilute HF, and Ge slower than Si in H₂O₂.", "Water's own path also runs in such a bath, so a barrier above water's doesn't mean that this etchant slows the step."], "members": [{"member": "SiF₃–OSi(OH)₃", "note": "Associative. Its record lists a doubt.", "ωB97M-V": 69.9, "PBE0-D3(BJ)": 68.9, "r²SCAN-D4": 58.2, "LC-ωPBE-D3(BJ)": 64.9, "CCSD(T)": 84.6, "ωB97M-V in C-PCM": 77.0}, {"member": "SiF₃–OB(OH)₂", "note": "Associative.", "ωB97M-V": 64.1, "PBE0-D3(BJ)": 60.8, "r²SCAN-D4": 49.6, "LC-ωPBE-D3(BJ)": 57.0, "CCSD(T)": 78.3, "ωB97M-V in C-PCM": 67.2}, {"member": "SiF₃–OB(OH)₃⁻", "note": "Associative. Its record lists a doubt.", "ωB97M-V": 61.6, "PBE0-D3(BJ)": 60.8, "r²SCAN-D4": 52.9, "LC-ωPBE-D3(BJ)": 57.0, "ωB97M-V in C-PCM": 61.5}, {"member": "SiF₃–OPO(OH)₂", "note": "Associative.", "ωB97M-V": 28.3, "PBE0-D3(BJ)": 25.7, "r²SCAN-D4": 23.9, "LC-ωPBE-D3(BJ)": 32.7, "ωB97M-V in C-PCM": 28.1}, {"member": "SiF₃–OAs(OH)₂", "note": "Associative.", "ωB97M-V": 65.4, "PBE0-D3(BJ)": 60.6, "r²SCAN-D4": 53.9, "LC-ωPBE-D3(BJ)": 60.9, "ωB97M-V in C-PCM": 71.9}, {"member": "SiF₃–OGe(OH)₃", "note": "Associative. Its record lists a doubt.", "ωB97M-V": 62.8, "PBE0-D3(BJ)": 70.2, "r²SCAN-D4": 65.8, "LC-ωPBE-D3(BJ)": 61.1, "ωB97M-V in C-PCM": 72.6}, {"member": "SiF₃–OSO₂OH", "note": "Associative.", "ωB97M-V": 21.2, "PBE0-D3(BJ)": 19.9, "r²SCAN-D4": 18.9, "LC-ωPBE-D3(BJ)": 25.0, "ωB97M-V in C-PCM": 21.3}], "agreement": {"margin": 4.0, "all methods": {"on_each_member's_sign": {"agree": 7, "disagree": 0}, "on_each_pair's_order": {"agree": 13, "disagree": 1, "too_close_to_tell": 7}}, "PBE0-D3(BJ) against ωB97M-V": {"on_each_member's_sign": {"agree": 7, "disagree": 0}, "on_each_pair's_order": {"agree": 14, "disagree": 0, "too_close_to_tell": 7}, "mean_difference": -0.914, "mean_absolute_difference_as_percent_of_the_mean_size": 5.7, "mean_absolute_difference_in_changes_between_members_as_percent_of_their_mean_size": 19.4}, "r²SCAN-D4 against ωB97M-V": {"on_each_member's_sign": {"agree": 7, "disagree": 0}, "on_each_pair's_order": {"agree": 14, "disagree": 1, "too_close_to_tell": 6}, "mean_difference": -7.16, "mean_absolute_difference_as_percent_of_the_mean_size": 15.0, "mean_absolute_difference_in_changes_between_members_as_percent_of_their_mean_size": 35.2}, "LC-ωPBE-D3(BJ) against ωB97M-V": {"on_each_member's_sign": {"agree": 7, "disagree": 0}, "on_each_pair's_order": {"agree": 13, "disagree": 0, "too_close_to_tell": 8}, "mean_difference": -2.1, "mean_absolute_difference_as_percent_of_the_mean_size": 8.3, "mean_absolute_difference_in_changes_between_members_as_percent_of_their_mean_size": 24.7}, "ωB97M-V in C-PCM against ωB97M-V": {"on_each_member's_sign": {"agree": 7, "disagree": 0}, "on_each_pair's_order": {"agree": 15, "disagree": 0, "too_close_to_tell": 6}, "mean_difference": 3.76, "mean_absolute_difference_as_percent_of_the_mean_size": 7.2, "mean_absolute_difference_in_changes_between_members_as_percent_of_their_mean_size": 22.8}, "CCSD(T) against ωB97M-V": {"on_each_member's_sign": {"agree": 2, "disagree": 0}, "on_each_pair's_order": {"agree": 1, "disagree": 0}, "mean_difference": 14.4, "mean_absolute_difference_as_percent_of_the_mean_size": 21.6, "mean_absolute_difference_in_changes_between_members_as_percent_of_their_mean_size": 8.6}}}, {"quantity": "the path's highest free energy above the separate reactants at 25 °C, in kJ/mol", "methods_and_checks": ["Each cluster is a free molecule, whose name gives the bond that breaks after a dash, or as atoms 1 and 2 of its SMILES, and one step's rate isn't a film's etch rate. The functionals' values are def2-TZVPD single points by PySCF 2.15.1, in SMD water unless another continuum is named, on B3LYP-D4's structures, which a learned potential proposed, and with B3LYP-D4's vibrations. Any CCSD(T) is Psi4 1.11's DLPNO, with MP2's correction to the basis limit and ωB97M-V's solvation. The separate reactants are the cluster alone, and the etchant with its waters, each at 1 mol/L but for water, which is pure. Every method's barrier is along the path whose top is the lowest found by ωB97M-V, though it may start from a minimum beside that path, and every method's highest free energy is on that same path, which needn't be the lowest by the other methods. These calculations missed their check against measurements. ωB97M-V's barriers are 13 kJ/mol (17%) off on average for molecules in water, and order 49 of 53 clearly different pairs rightly, but its differences are about as far off as the measured ones are large. Against films' etch rates it's 27 kJ/mol (30%) off for Si, Ge and their compounds, and 44 (54%) too low for metals' oxides. It orders only 24 of 35 clear pairs of films rightly, and wrongly makes nitride faster than silica in dilute HF, and Ge slower than Si in H₂O₂.", "Water's own path also runs in such a bath, so a barrier above water's doesn't mean that this etchant slows the step."], "members": [{"member": "SiF₃–OSi(OH)₃", "ωB97M-V": -19.4, "PBE0-D3(BJ)": -14.4, "r²SCAN-D4": -21.7, "LC-ωPBE-D3(BJ)": -13.8, "CCSD(T)": 1.2, "ωB97M-V in C-PCM": -17.0}, {"member": "SiF₃–OB(OH)₂", "ωB97M-V": -4.4, "PBE0-D3(BJ)": -0.3, "r²SCAN-D4": -6.6, "LC-ωPBE-D3(BJ)": 3.2, "CCSD(T)": -1.8, "ωB97M-V in C-PCM": -9.2}, {"member": "SiF₃–OB(OH)₃⁻", "ωB97M-V": 46.3, "PBE0-D3(BJ)": 49.7, "r²SCAN-D4": 39.4, "LC-ωPBE-D3(BJ)": 55.1, "ωB97M-V in C-PCM": 43.6}, {"member": "SiF₃–OPO(OH)₂", "ωB97M-V": -85.2, "PBE0-D3(BJ)": -81.4, "LC-ωPBE-D3(BJ)": -80.7}, {"member": "SiF₃–OAs(OH)₂", "ωB97M-V": -0.5, "PBE0-D3(BJ)": 0.9, "r²SCAN-D4": -5.7, "LC-ωPBE-D3(BJ)": 7.0, "ωB97M-V in C-PCM": -19.9}, {"member": "SiF₃–OGe(OH)₃", "ωB97M-V": -8.3, "PBE0-D3(BJ)": -4.8, "r²SCAN-D4": -13.6, "LC-ωPBE-D3(BJ)": 1.6, "ωB97M-V in C-PCM": -15.7}, {"member": "SiF₃–OSO₂OH", "ωB97M-V": -138.3, "PBE0-D3(BJ)": -132.1, "r²SCAN-D4": -135.2, "LC-ωPBE-D3(BJ)": -129.6, "ωB97M-V in C-PCM": -140.0}]}]}